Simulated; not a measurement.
{"formula": "RbNb3O8", "space_group": "Pmmn", "property": "effective masses", "method": {"name": "r²SCAN without spin–orbit coupling or phonons, as the bare bands' conductivity masses, averaged over each edge's carriers at 300 K", "program": "The DFT code and BoltzTraP2 26.3.1", "known_error": "We have no test on bands as narrow as its holes', whose masses depend strongly on the functional, and whose real carriers often hop as small polarons, while in our tests the electrons' masses of 12 semiconductors were 8% off HSE06's."}, "notes": ["A carrier's mass is the harmonic mean over directions.", "The distance to the next band is the least at one k-point, among the states within 0.1 eV of the edge.", "Values are capped at 50 mₑ. A heavier mass is only rough, and the interpolation's noise can make it far too light.", "Coordinates of k are in the reciprocal axes of the conventional cell.", "The remaining notes are on the crystal's structure and ground state.", "In a wide-gap oxide of Ti, V, Nb, Ta, Mo or W, the gap in r²SCAN is typically 0 to 15% below the measured edge of absorption, by our tests."], "values": {"electron_mass_mₑ": 1.1, "electron_masses_by_direction_mₑ": {"along a": 0.59, "along b": 0.86, "along c": "over 50"}, "electron_density_of_states_mass_mₑ": 2.6, "effective_density_of_conduction_states_at_300_K_per_cm3": 1e+20, "conduction_bottom_at": "zone-boundary point k = (0, 0, 0.5)", "distance_to_the_next_conduction_band_eV": 0.01, "hole_mass_mₑ": 7.3, "hole_masses_by_direction_mₑ": {"along a": 3.2, "along b": 11, "along c": "over 50"}, "hole_density_of_states_mass_mₑ": 11, "effective_density_of_valence_states_at_300_K_per_cm3": 8.5e+20, "valence_top_at": "zone-boundary point k = (0.5, 0.5, 0.5)", "distance_to_the_next_valence_band_eV": 0.0}, "structure": {"origin_choice": 2, "cell": {"a": 3.804, "b": 9.122, "c": 11.204}, "sites": [["Rb", "2a", 0.25, 0.25, 0.0524], ["Nb", "2b", 0.25, 0.75, 0.4882], ["Nb", "4e", 0.25, 0.0617, 0.7222], ["O", "2a", 0.25, 0.25, 0.5622], ["O", "2a", 0.25, 0.25, 0.8036], ["O", "4e", 0.25, 0.5524, 0.8476], ["O", "4e", 0.25, 0.5939, 0.3279], ["O", "4e", 0.25, 0.5961, 0.5907]], "relaxed_in": "r²SCAN", "starting_structure": "a guess, made by putting other elements into another crystal's structure, and relaxing or resizing it with learned potentials"}, "ground_state": {"method": "r²SCAN", "program": "dft", "energy_above_hull_meV_per_atom": 0, "magnetic_order": "none"}, "notes_on_the_results": {"notes": ["Electrons, whose edge lies at the zone-boundary point k = (0, 0, 0.5): 0.59 mₑ along a, 0.86 along b and 2000 along c, with a harmonic mean of 1.06. Their density-of-states mass, with all bands and valleys, is 2.57 mₑ. At the edge's own wavevector, the next band lies 0.01 eV higher. Among the states within 0.1 eV of the edge, that vertical distance is no smaller.", "Holes, whose edge lies at the zone-boundary point k = (0.5, 0.5, 0.5): 3.23 mₑ along a, 11.4 along b and 87 along c, with a harmonic mean of 7.34. Their density-of-states mass, with all bands and valleys, is 10.5 mₑ. Two bands meet at the edge, to within 5 meV."]}, "run_times": {"this_property": ["r²SCAN single point with band energies, 5 runs (24 atoms, 24 k-points): from 10 s (bands at 36 k-points) to 85 s (bands at 320 k-points) on 16 vCPUs, summing to 2.8 min.", "r²SCAN single point with band energies (24 atoms, 24 k-points, bands at 2 k-points): 20 s on 4 vCPUs (Intel Xeon).", "BoltzTraP2, band interpolation and Boltzmann transport (24 atoms, 10 bands, 368 irreducible k-points): 3 s on 4 vCPUs (AMD EPYC).", "Together these used 46 vCPU-minutes."]}}